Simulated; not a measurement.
{"material": "P6₃/m Nb₃Se₄(10-10) on R-3m KLaTe₂(10-14)", "family": "metals on semiconductors and insulators", "design": {"substrate": "KLaTe2", "film": "Nb3Se4", "fit": 1}, "method": "One abrupt interface between two stoichiometric slabs in vacuum, at 0 K, with the film strained to the substrate. Indices are on the axes of each space group's standard setting. Each crystal was relaxed beforehand in r²SCAN+rVV10 in VASP. The learned potential PET-MAD ranked its faces and endings, and with D3 chose the arrangement, and but for magnetic metals and some other magnets set the film's thinning and inner displacements and each slab's far face, which DFT holds as they are. r²SCAN+rVV10 in our DFT code (PAW, 480 eV, dipole correction) relaxed up to 6 Å on each side of the interface, and the same atoms of each slab alone, for up to three pairs of endings. The values are those of the pair with the highest work of separation less the cost of its two cuts, which is the potential's less what the bare slabs gain in DFT. Band edges are those of the unstrained bulk crystals in HSE06, plus any spin–orbit shift from r²SCAN in VASP, lined up by the atoms' potentials in each slab's middle, and followed to the interface along any field there.", "check_against_measurements": {"summary": "The barriers were compared with published measurements on 249 pairs, whatever face was measured and with a pair's two barriers related by its measured gap, and were 0.45 eV off for electrons and 0.53 for holes (root mean square), with the largest misses on wide gaps. Their differences between two substrates under one metal beat predicting none, though for electrons only narrowly without the gaps of over 5 eV, but those between two metals on one substrate didn't: they were 0.44 eV off against 0.38, though 70% of those measured at 0.2 eV or more had the right sign. The works were compared with those of 62 pairs, mostly from liquid drops on ceramics or glass and then raised by 28% (the median by which the solid metals' calculated surface energies exceed their liquids' measured surface tensions), and were 0.76 J/m² too high on average, most of all on nitrides, SiC and diamond, and their differences were worse than predicting none (1.04 against 0.54 J/m²). The dipole is unchecked. Where two metals' barriers were calculated to differ by 0.65 eV or more, the measured difference was typically a third of that, so a ranking of metals is the calculation's, and may not hold in real contacts. The 25 electron barriers that were calculated at 0.6 eV or less, with 1.5 eV or more for holes, were 0.5 eV too low on average. About a fifth of the library was added after this comparison: most of its magnets, ordered alloys and semimetals, every crystal of over 24 atoms, and those with Pr, Nd or a noble gas. Eleven electron barriers with those metals, seven of them Cr's, were then 0.77 eV off, or 0.43 without Cr on BN, which was 2.2 eV too low. Three more were stopped unfinished.", "properties": {"electron barrier": {"bar": "missed, with an error in a change of substrate of 0.63 eV, against a bar of 0.40 and 1.31 for predicting no change", "least_change_taken_as_resolved": "0.65 eV"}, "hole barrier": {"bar": "missed, with an error in a change of substrate of 0.80 eV, against a bar of 0.40 and 1.71 for predicting no change", "least_change_taken_as_resolved": "0.8 eV"}}, "failed": {"a barrier's change between two metals on one substrate": "an error of 0.44 eV, against a bar of 0.40 and 0.38 for predicting no change", "work of separation": "an error in a change of 1.04 J/m², against a bar of 0.45 and 0.54 for predicting no change"}}, "known_limit": "Against measurements of liquid metals on crystals with a gap, this method's works of separation did worse than predicting no change. They are those of ideal, clean faces, and can be many times the measured ones, above all on diamond, SiC and nitrides. Our DFT code often warns that a k-mesh, which is shifted off Γ, lacks the crystal's symmetry. For 107 bulk crystals with that warning, the HSE06 gaps were within 0.1 eV of VASP's. Its effect on the slabs is untested.", "warnings": ["Nothing tests how far the two crystals would react in time, or whether this interface could be grown. Other faces, endings or oxygen contents can give very different values."], "substrate": {"formula": "KLaTe2", "space_group": "R-3m", "lattice_lengths_A": [4.692, 4.692, 24.261], "face": "(10-14)", "cells_in_the_ending": 1, "outer_planes_before_relaxing": "KLaTe₂, KLaTe₂ at 3.5 Å", "on_the_relaxed_bare_face": "each element's outermost atom lies at a depth of 0.0 Å for Te, 0.1 Å for K and 0.4 Å for La", "hse06_gap_eV": 1.96, "r2scan_rvv10_gap_without_spin_orbit_coupling_eV": 1.93, "spin_orbit_coupling_included": true, "bare_ionisation_energy_eV": 4.82, "bare_electron_affinity_eV": 2.86}, "film": {"formula": "Nb3Se4", "space_group": "P6_3/m", "lattice_lengths_A": [10.063, 10.063, 3.47], "face": "(10-10)", "cells_in_the_ending": 1, "outer_planes_before_relaxing": "Nb, Se at 0.4 Å, Se at 1.5 Å, Nb at 1.9 Å", "on_the_relaxed_bare_face": "each element's outermost atom lies at a depth of 0.0 Å for Nb and 0.2 Å for Se", "note": "The lattice lengths are the unstrained crystal's, and the bare levels the strained film's.", "bare_work_function_eV": 3.68}, "fit": "4 cells of Nb₃Se₄(10-10) on 3 of KLaTe₂(10-14), with [1-210] along [20-2-1], in 137.0 Å² and 184 atoms; the film is strained by +1.4% and −3.3% in the plane and +0.7% along its normal", "values": {"electron_barrier_eV": 0.76, "hole_barrier_eV": 1.2, "work_of_separation_J_per_m2": 1.08, "shortest_distance_across_A": 2.77, "interface_dipole_eV": 0.06}, "standard_errors": {}, "definitions": {"electron_barrier_eV": "The substrate's conduction edge less the Fermi level.", "hole_barrier_eV": "The Fermi level less the substrate's valence edge.", "work_of_separation_J_per_m2": "The energy to part the interface into two relaxed slabs, with the film still strained.", "shortest_distance_across_A": "The shortest distance between an atom of the substrate and one of the film.", "interface_dipole_eV": "How far joining raises the film's levels against the substrate's, from where a common vacuum level puts them."}, "search": ["the learned potential PET-MAD, with D3's dispersion, relaxed 32 placings of 2 pairs of endings, and has a work of separation of 1.14 J/m² for this one", "KLaTe₂ ends, before relaxing and in one cell of its face, in KLaTe₂, KLaTe₂ at 3.5 Å", "Nb₃Se₄ ends, before relaxing and in one cell of its face, in Nb, Se at 0.4 Å, Se at 1.5 Å, Nb at 1.9 Å"], "other_endings": ["in the same DFT with Nb₃Se₄ ending in Se, Se₂ at 0.5 Å, Nb at 0.9 Å, Nb₂ at 1.9 Å, which ranks 0.58 J/m² behind: electron barrier 1.47 eV, hole barrier 0.49 eV, dipole +0.66 eV and work of separation 0.50 J/m², with a bare work function of 4.99 eV for Nb₃Se₄ and Se–La nearest across (its joined cell's furthest atom, of La, moved 0.31 Å)"], "bonding": "shortest distance across 2.77 Å (Nb–Te, the film's atom first); contacts within 1.17 times their covalent radii and 0.7 Å of both atoms' shortest: Nb–Te 3.6 per nm² at 2.77–3.08 Å, Se–La 3.6 per nm² at 3.00–3.29 Å, Nb–K 0.7 per nm² at 3.70 Å", "structure": {"cell_A": [[0.0, 9.734, 0.0], [-14.075, 0.0, 0.0], [0.0, 0.0, 50.4]], "symbols": "Te K La Te Te K La Te Te K La Te Te K La Te Te K La Te Te K La Te Te K La Te Te K La Te Te K La Te Te K La Te Te K La Te Te K La Te Te K La Te Te K La Te Te K La Te Te K La Te Te K La Te Te K La Te Se Se Se Nb Nb Nb Nb Se Se Se Nb Se Se Nb Se Se Se Nb Nb Nb Nb Se Se Se Nb Se Se Nb Se Se Se Nb Nb Nb Nb Se Se Se Nb Se Se Nb Se Se Se Nb Nb Nb Nb Se Se Se Nb Se Se Nb Se Se Se Nb Nb Nb Nb Se Se Se Nb Se Se Nb Se Se Se Nb Nb Nb Nb Se Se Se Nb Se Se Nb Se Se Se Nb Nb Nb Nb Se Se Se Nb Se Se Nb Se Se Se Nb Nb Nb Nb Se Se Se Nb Se Se Nb", "substrate_atoms": 72, "positions_from_the_learned_potential_A": [[-9.38, 1.09, 7.46], [-7.03, 8.15, 7.61], [-7.03, 3.17, 7.84], [-4.69, 5.43, 7.77], [-7.04, 3.32, 10.96], [-4.69, 0.67, 10.98], [-4.69, 5.57, 10.99], [-7.04, 7.78, 11.13], [-9.38, 5.58, 14.24], [-7.04, 2.95, 14.37], [-7.04, 7.82, 14.37], [-4.69, 0.32, 14.51], [-7.04, 7.85, 17.61], [-4.69, 5.21, 17.75], [-4.69, 0.34, 17.75], [-7.04, 2.58, 17.88], [-9.38, 0.39, 21.01], [-7.03, 7.48, 21.11], [-6.98, 2.6, 21.09], [-4.7, 4.86, 21.4], [-6.96, 2.62, 24.33], [-9.39, 0.28, 24.54], [-9.38, 4.62, 24.31], [-7.29, 7.15, 24.68], [-4.69, 1.09, 7.46], [-2.34, 8.15, 7.61], [-2.34, 3.17, 7.84], [-0.0, 5.43, 7.77], [-2.35, 3.32, 10.96], [-0.0, 0.67, 10.98], [-14.07, 5.57, 10.99], [-2.35, 7.78, 11.13], [-4.69, 5.58, 14.24], [-2.35, 2.95, 14.37], [-2.35, 7.82, 14.37], [-0.0, 0.32, 14.51], [-2.35, 7.85, 17.61], [-0.0, 5.21, 17.75], [-0.0, 0.34, 17.75], [-2.35, 2.58, 17.88], [-4.67, 0.37, 20.99], [-2.34, 7.45, 20.95], [-2.34, 2.65, 21.1], [-14.07, 4.87, 21.4], [-2.34, 2.5, 24.29], [-4.71, 0.04, 24.5], [-4.55, 4.77, 24.73], [-2.36, 7.19, 24.27], [-14.07, 1.09, 7.46], [-11.72, 8.15, 7.61], [-11.73, 3.17, 7.84], [-9.38, 5.43, 7.77], [-11.73, 3.32, 10.96], [-9.38, 0.67, 10.98], [-9.38, 5.57, 10.99], [-11.73, 7.78, 11.13], [-14.08, 5.58, 14.24], [-11.73, 2.95, 14.37], [-11.73, 7.82, 14.37], [-9.38, 0.32, 14.51], [-11.73, 7.85, 17.61], [-9.38, 5.21, 17.75], [-9.38, 0.34, 17.75], [-11.73, 2.58, 17.88], [-0.01, 0.37, 20.99], [-11.73, 7.48, 21.11], [-11.78, 2.61, 21.09], [-9.38, 4.84, 21.18], [-11.8, 2.63, 24.33], [-14.04, 0.03, 24.49], [-0.13, 4.78, 24.74], [-11.46, 7.15, 24.68], [-12.89, 9.73, 42.94], [-0.57, 6.7, 42.65], [-0.57, 3.08, 42.42], [-12.89, 4.88, 41.86], [-0.57, 0.58, 41.15], [-12.89, 8.03, 41.0], [-0.57, 3.82, 39.88], [-12.89, 5.68, 39.46], [-12.89, 1.83, 39.52], [-0.57, 8.62, 39.2], [-0.57, 1.1, 37.56], [-0.57, 3.67, 37.15], [-12.89, 9.6, 36.11], [-12.89, 2.43, 35.71], [-12.89, 4.72, 34.16], [-0.57, 1.78, 33.74], [-0.57, 7.71, 33.66], [-12.89, 9.54, 33.29], [-0.57, 5.32, 32.35], [-12.89, 3.1, 32.14], [-0.57, 8.61, 31.22], [-12.89, 0.71, 30.84], [-12.89, 6.63, 30.73], [-0.59, 3.68, 30.34], [-0.63, 5.94, 28.77], [-0.57, 8.55, 28.34], [-12.87, 4.68, 27.44], [-12.81, 7.21, 27.1], [-2.33, 9.73, 42.94], [-4.09, 6.7, 42.65], [-4.09, 3.08, 42.42], [-2.33, 4.88, 41.86], [-4.09, 0.58, 41.15], [-2.33, 8.03, 41.0], [-4.09, 3.82, 39.88], [-2.33, 5.68, 39.46], [-2.33, 1.83, 39.52], [-4.09, 8.62, 39.2], [-4.09, 1.1, 37.56], [-4.09, 3.67, 37.15], [-2.33, 9.6, 36.11], [-2.33, 2.43, 35.71], [-2.33, 4.72, 34.16], [-4.09, 1.78, 33.74], [-4.09, 7.71, 33.66], [-2.33, 9.54, 33.29], [-4.09, 5.32, 32.35], [-2.33, 3.1, 32.15], [-4.09, 8.61, 31.22], [-2.33, 0.7, 30.84], [-2.33, 6.63, 30.76], [-4.08, 3.68, 30.34], [-4.04, 5.94, 28.77], [-4.1, 8.55, 28.33], [-2.33, 4.66, 27.26], [-2.33, 7.22, 27.02], [-5.85, 9.73, 42.94], [-7.61, 6.7, 42.65], [-7.61, 3.08, 42.42], [-5.85, 4.88, 41.86], [-7.61, 0.58, 41.15], [-5.85, 8.03, 41.0], [-7.61, 3.82, 39.88], [-5.85, 5.68, 39.46], [-5.85, 1.83, 39.52], [-7.61, 8.62, 39.2], [-7.61, 1.1, 37.56], [-7.61, 3.67, 37.15], [-5.85, 9.6, 36.11], [-5.85, 2.43, 35.71], [-5.85, 4.72, 34.16], [-7.61, 1.78, 33.74], [-7.61, 7.71, 33.66], [-5.85, 9.54, 33.29], [-7.61, 5.32, 32.35], [-5.85, 3.1, 32.14], [-7.61, 8.61, 31.22], [-5.85, 0.71, 30.84], [-5.85, 6.63, 30.73], [-7.62, 3.68, 30.34], [-7.68, 5.95, 28.8], [-7.67, 8.56, 28.35], [-5.87, 4.67, 27.43], [-5.92, 7.21, 27.09], [-9.37, 9.73, 42.94], [-11.13, 6.7, 42.65], [-11.13, 3.08, 42.42], [-9.37, 4.88, 41.86], [-11.13, 0.58, 41.15], [-9.37, 8.03, 41.0], [-11.13, 3.82, 39.88], [-9.37, 5.68, 39.46], [-9.37, 1.83, 39.52], [-11.13, 8.62, 39.2], [-11.13, 1.1, 37.56], [-11.13, 3.67, 37.15], [-9.37, 9.6, 36.11], [-9.37, 2.43, 35.71], [-9.37, 4.72, 34.16], [-11.13, 1.78, 33.74], [-11.13, 7.71, 33.66], [-9.37, 9.54, 33.29], [-11.13, 5.32, 32.35], [-9.37, 3.1, 32.15], [-11.13, 8.61, 31.22], [-9.37, 0.71, 30.85], [-9.37, 6.64, 30.78], [-11.12, 3.68, 30.34], [-11.06, 5.95, 28.81], [-11.07, 8.56, 28.35], [-9.37, 4.67, 27.31], [-9.37, 7.21, 26.94]], "relaxed_positions_A": [[-9.38, 1.09, 7.46], [-7.03, 8.15, 7.61], [-7.03, 3.17, 7.84], [-4.69, 5.43, 7.77], [-7.04, 3.32, 10.96], [-4.69, 0.67, 10.98], [-4.69, 5.57, 10.99], [-7.04, 7.78, 11.13], [-9.38, 5.58, 14.24], [-7.04, 2.95, 14.37], [-7.04, 7.82, 14.37], [-4.69, 0.32, 14.51], [-7.04, 7.85, 17.61], [-4.69, 5.21, 17.75], [-4.69, 0.34, 17.75], [-7.04, 2.58, 17.88], [-9.38, 0.39, 21.0], [-7.03, 7.48, 21.12], [-6.98, 2.61, 21.11], [-4.69, 4.87, 21.42], [-6.94, 2.61, 24.33], [-9.38, 0.27, 24.51], [-9.38, 4.59, 24.35], [-7.29, 7.13, 24.69], [-4.69, 1.09, 7.46], [-2.34, 8.15, 7.61], [-2.34, 3.17, 7.84], [-0.0, 5.43, 7.77], [-2.35, 3.32, 10.96], [-0.0, 0.67, 10.98], [-14.07, 5.57, 10.99], [-2.35, 7.78, 11.13], [-4.69, 5.58, 14.24], [-2.35, 2.95, 14.37], [-2.35, 7.82, 14.37], [0.0, 0.32, 14.51], [-2.35, 7.85, 17.61], [0.0, 5.21, 17.75], [0.0, 0.34, 17.75], [-2.35, 2.58, 17.88], [-4.68, 0.37, 20.99], [-2.34, 7.45, 20.96], [-2.34, 2.65, 21.11], [-14.07, 4.87, 21.42], [-2.34, 2.48, 24.29], [-4.69, 0.04, 24.54], [-4.52, 4.78, 24.77], [-2.34, 7.19, 24.26], [-14.07, 1.09, 7.46], [-11.72, 8.15, 7.61], [-11.73, 3.17, 7.84], [-9.38, 5.43, 7.77], [-11.73, 3.32, 10.96], [-9.38, 0.67, 10.98], [-9.38, 5.57, 10.99], [-11.73, 7.78, 11.13], [-14.08, 5.58, 14.24], [-11.73, 2.95, 14.37], [-11.73, 7.82, 14.37], [-9.38, 0.32, 14.51], [-11.73, 7.85, 17.61], [-9.38, 5.21, 17.75], [-9.38, 0.34, 17.75], [-11.73, 2.58, 17.88], [-0.01, 0.37, 20.99], [-11.73, 7.48, 21.12], [-11.78, 2.61, 21.11], [-9.38, 4.84, 21.2], [-11.81, 2.62, 24.33], [-14.06, 0.03, 24.54], [-0.16, 4.78, 24.78], [-11.46, 7.14, 24.69], [-12.89, 9.74, 42.97], [-0.57, 6.72, 42.67], [-0.57, 3.09, 42.45], [-12.89, 4.9, 41.88], [-0.57, 0.6, 41.18], [-12.89, 8.04, 41.03], [-0.57, 3.83, 39.91], [-12.89, 5.7, 39.49], [-12.89, 1.84, 39.55], [-0.58, 8.64, 39.22], [-0.57, 1.12, 37.58], [-0.57, 3.69, 37.18], [-12.89, 9.61, 36.14], [-12.89, 2.45, 35.74], [-12.89, 4.74, 34.19], [-0.57, 1.8, 33.76], [-0.57, 7.72, 33.68], [-12.89, 9.56, 33.32], [-0.57, 5.33, 32.38], [-12.89, 3.09, 32.16], [-0.58, 8.6, 31.23], [-12.89, 0.69, 30.85], [-12.9, 6.62, 30.76], [-0.59, 3.68, 30.36], [-0.62, 5.93, 28.74], [-0.55, 8.55, 28.33], [-12.86, 4.63, 27.44], [-12.8, 7.19, 27.12], [-2.33, 9.74, 42.97], [-4.09, 6.72, 42.67], [-4.09, 3.09, 42.45], [-2.33, 4.9, 41.88], [-4.09, 0.6, 41.18], [-2.34, 8.04, 41.03], [-4.09, 3.83, 39.91], [-2.33, 5.7, 39.49], [-2.33, 1.84, 39.55], [-4.09, 8.64, 39.22], [-4.09, 1.12, 37.58], [-4.09, 3.69, 37.18], [-2.33, 9.61, 36.14], [-2.33, 2.45, 35.74], [-2.33, 4.74, 34.19], [-4.09, 1.8, 33.76], [-4.09, 7.72, 33.68], [-2.33, 9.56, 33.32], [-4.09, 5.33, 32.38], [-2.33, 3.09, 32.17], [-4.09, 8.6, 31.23], [-2.33, 0.7, 30.85], [-2.33, 6.63, 30.76], [-4.08, 3.68, 30.36], [-4.05, 5.93, 28.74], [-4.11, 8.55, 28.33], [-2.33, 4.63, 27.23], [-2.33, 7.22, 27.02], [-5.85, 9.74, 42.97], [-7.61, 6.72, 42.67], [-7.61, 3.09, 42.45], [-5.85, 4.9, 41.88], [-7.61, 0.6, 41.18], [-5.85, 8.04, 41.03], [-7.61, 3.83, 39.91], [-5.85, 5.7, 39.49], [-5.85, 1.84, 39.55], [-7.61, 8.64, 39.22], [-7.61, 1.12, 37.58], [-7.61, 3.69, 37.18], [-5.85, 9.61, 36.14], [-5.85, 2.45, 35.74], [-5.85, 4.74, 34.19], [-7.61, 1.8, 33.76], [-7.61, 7.72, 33.68], [-5.85, 9.56, 33.32], [-7.61, 5.33, 32.38], [-5.85, 3.09, 32.16], [-7.62, 8.6, 31.24], [-5.85, 0.69, 30.85], [-5.85, 6.62, 30.76], [-7.62, 3.67, 30.37], [-7.67, 5.94, 28.83], [-7.68, 8.56, 28.38], [-5.89, 4.63, 27.44], [-5.94, 7.19, 27.12], [-9.37, 9.74, 42.97], [-11.13, 6.72, 42.67], [-11.13, 3.09, 42.45], [-9.37, 4.9, 41.88], [-11.13, 0.6, 41.18], [-9.37, 8.04, 41.03], [-11.13, 3.83, 39.91], [-9.37, 5.7, 39.49], [-9.37, 1.84, 39.55], [-11.13, 8.64, 39.22], [-11.13, 1.12, 37.58], [-11.13, 3.69, 37.18], [-9.37, 9.61, 36.14], [-9.37, 2.45, 35.74], [-9.37, 4.74, 34.19], [-11.13, 1.8, 33.76], [-11.13, 7.72, 33.68], [-9.37, 9.56, 33.32], [-11.13, 5.33, 32.38], [-9.37, 3.09, 32.18], [-11.12, 8.6, 31.24], [-9.37, 0.7, 30.86], [-9.37, 6.64, 30.8], [-11.12, 3.67, 30.37], [-11.07, 5.94, 28.83], [-11.07, 8.56, 28.38], [-9.37, 4.66, 27.36], [-9.37, 7.23, 26.96]], "largest_force_eV_per_A": 0.061}, "run_times": ["structure search with the learned potential PET-MAD and D3 (184 atoms): 254 s on 16 vCPUs (AMD EPYC).", "r²SCAN+rVV10 potentials and edges of a bulk crystal in our DFT code (4 atoms): 5 s on 16 vCPUs (AMD EPYC).", "HSE06 band edges of a bulk crystal in our DFT code (4 atoms): 9 s on 16 vCPUs (AMD EPYC).", "r²SCAN+rVV10 relaxation of a slab in our DFT code, 5 runs (72 to 184 atoms): 100 to 727 s each on 16 vCPUs (AMD EPYC, Intel Xeon).", "r²SCAN+rVV10 single point of a slab in our DFT code, 2 runs (184 atoms): 250 to 251 s each on 60 vCPUs (AMD EPYC, Intel Xeon).", "r²SCAN+rVV10 single point of a slab in our DFT code, 3 runs (72 to 112 atoms): 68 to 134 s each on 16 vCPUs (AMD EPYC, Intel Xeon)."]}